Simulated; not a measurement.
{"formula": "LaMgCuP2", "space_group": "P3m1", "property": "Seebeck coefficient against doping and temperature", "of": {"carriers": "holes"}, "method": {"name": "Boltzmann equation at a constant relaxation time, on r²SCAN's bands with spin–orbit coupling", "program": "The DFT code and BoltzTraP2 26.3.1", "known_error": "In our tests on 18 doped crystals with gaps under 1 eV in r²SCAN, it missed 76 measured coefficients by 24 μV/K in the median, and nine in ten by under 100."}, "notes": ["BoltzTraP2 interpolated the bands from 441 k-points that symmetry leaves distinct, and misses further points near the edges by about 1 meV.", "Each mass is that of one parabolic band with as many holes and the same conductivity or Seebeck coefficient. Those are of the holes alone, and count the undoped crystal's own among them.", "The values without an axis are for grains of all orientations side by side.", "While one sign of carrier conducts, the coefficient depends on how the relaxation time changes with energy, and not on its length. The second set of values has scattering in proportion to the density of states, which in doped crystals missed measurements by more, nearly always falling short, and sometimes had the wrong sign.", "Doping only moves the Fermi level in the static crystal's bands, which is crude at 10²¹ per cm³. Phonon drag and polarons are left out, and whether the crystal can be so doped or so heated isn't calculated."], "caution": "Some of these results are doubtful; see the notes after them.", "values": {"net_doping_per_cm3": [1e+18, 1e+19, 1e+20, 1e+21], "seebeck_coefficient_microvolt_per_K": {"300 K": [494, 299, 126, 45], "600 K": [576, 399, 213, 87], "900 K": [95, 406, 275, 125]}, "seebeck_coefficient_with_scattering_by_density_of_states_microvolt_per_K": {"300 K": [424, 235, 78, 14], "600 K": [514, 327, 144, 30], "900 K": [226, 355, 195, 52]}, "seebeck_coefficient_by_axis_microvolt_per_K": {"a": {"300 K": [493, 298, 124, 45], "600 K": [574, 396, 210, 88], "900 K": [82, 403, 274, 126]}, "c": {"300 K": [499, 304, 134, 44], "600 K": [583, 409, 222, 85], "900 K": [142, 419, 280, 120]}}, "conductivity_over_relaxation_time_1e18_per_ohm_m_s": {"300 K": [0.049, 0.49, 4.6, 34], "600 K": [0.045, 0.43, 4.2, 33], "900 K": [0.18, 0.43, 3.8, 32]}, "conductivity_over_relaxation_time_by_axis_1e18_per_ohm_m_s": {"a": {"300 K": [0.058, 0.58, 5.5, 39], "600 K": [0.052, 0.51, 4.9, 38], "900 K": [0.22, 0.5, 4.4, 36]}, "c": {"300 K": [0.03, 0.3, 2.9, 26], "600 K": [0.029, 0.28, 2.8, 24], "900 K": [0.12, 0.29, 2.6, 23]}}, "undoped_seebeck_coefficient_microvolt_per_K": {"600 K": -8, "900 K": -15}, "undoped_seebeck_coefficient_with_scattering_by_density_of_states_microvolt_per_K": {"600 K": 233, "900 K": 150}, "undoped_seebeck_coefficient_by_axis_microvolt_per_K": {"a": {"600 K": 4, "900 K": -29}, "c": {"600 K": -49, "900 K": 38}}, "undoped_conductivity_over_relaxation_time_1e18_per_ohm_m_s": {"600 K": 0.0097, "900 K": 0.18}, "undoped_conductivity_over_relaxation_time_by_axis_1e18_per_ohm_m_s": {"a": {"600 K": 0.011, "900 K": 0.21}, "c": {"600 K": 0.0068, "900 K": 0.12}}, "undoped_carriers_of_each_sign_per_cm3": {"600 K": 1.1e+17, "900 K": 2.4e+18}, "fermi_level_below_the_valence_band_top_eV": {"300 K": [-0.08, -0.02, 0.07, 0.28], "600 K": [-0.22, -0.1, 0.04, 0.26], "900 K": [-0.31, -0.21, -0.02, 0.24]}, "conductivity_mass_in_electron_masses": {"300 K": [0.58, 0.58, 0.61, 0.82], "600 K": [0.65, 0.65, 0.68, 0.84], "900 K": [0.72, 0.73, 0.75, 0.89]}, "seebeck_mass_in_electron_masses": {"300 K": [1.0, 1.0, 1.0, 1.5], "600 K": [1.1, 1.1, 1.2, 1.5], "900 K": [1.3, 1.3, 1.3, 1.6]}, "highest_power_factor_over_relaxation_time_1e10_W_per_m_K2_s": {"300 K": 7.4, "600 K": 25, "900 K": 49}, "doping_at_that_power_factor_per_cm3": {"300 K": 9e+19, "600 K": 1e+21, "900 K": 1e+21}, "seebeck_coefficient_at_that_power_factor_microvolt_per_K": {"300 K": 136, "600 K": 87, "900 K": 125}, "with_a_coefficient_of_at_least_100_microvolt_per_K": {"highest_power_factor_over_relaxation_time_1e10_W_per_m_K2_s": {"600 K": 25}, "doping_at_that_power_factor_per_cm3": {"600 K": 7e+20}, "seebeck_coefficient_at_that_power_factor_microvolt_per_K": {"600 K": 100}}, "gap_of_these_bands_eV": 0.71}, "structure": {"cell": {"a": 4.147, "c": 6.924}, "sites": [["La", "1a", 0, 0, 0], ["Mg", "1b", "1/3", "2/3", 0.4027], ["Cu", "1c", "2/3", "1/3", 0.6588], ["P", "1b", "1/3", "2/3", 0.7597], ["P", "1c", "2/3", "1/3", 0.2787]], "relaxed_in": "r²SCAN", "starting_structure": "a guess, made by putting other elements into another crystal's structure, and relaxing or resizing it with learned potentials"}, "ground_state": {"method": "r²SCAN", "program": "dft", "energy_above_hull_meV_per_atom": 0, "magnetic_order": "none"}, "notes_on_the_results": {"notes": ["The undoped crystal's own electrons and holes change the coefficient by 10 μV/K or more up to 10¹⁸ per cm³ at 600 K and up to 10¹⁹ at 900 K, and the second set's often at heavier doping and lower temperature too. Those values hang on the gap, and on giving electrons and holes the same relaxation time. r²SCAN usually makes a gap too narrow. HSE06 gives these bands a gap of 1.03 eV.", "The bands have a gap of 0.71 eV, against a gap of 0.72 eV without spin–orbit coupling. r²SCAN puts empty f bands too low and filled ones too high, so these results would be unreliable if the narrow f bands of La lay near a band edge, which this calculation doesn't tell.", "Within 0.3 eV of their top, the valence bands have maxima at Γ (one valley, shared by 2 bands).", "The undoped values hang on the gap, and the coefficient above all on the assumption that electrons and holes have the same relaxation time. At 600 and 900 K the two sets disagree even in its sign, so the bands alone don't settle it. At 300 K the gap is too wide for the sums to give them.", "The highest power factor is sought among the dopings of 10¹⁷ to 10²¹ per cm³ that give the coefficient the carriers' own sign, and leave the Fermi level within 0.5 eV of the gap. At 600 and 900 K it is still rising at one of those limits. At 600 K its coefficient is under 100 μV/K in size, so the carriers' own conduction of heat would leave a poor thermoelectric.", "The remaining notes are on the crystal's structure and ground state.", "At its size, the gap in r²SCAN is typically 20 to 40% too narrow, by our tests, and can be under half the real one."]}, "run_times": {"this_property": ["r²SCAN+SOC single point with band energies, 3 runs (5 atoms, 240 k-points): from 8 s (bands at 54 k-points) to 24 s (bands at 193 k-points) on 16 vCPUs, summing to 45 s.", "BoltzTraP2, band interpolation and Boltzmann transport (5 atoms, 10 bands, 441 irreducible k-points): 10 s on 4 vCPUs (AMD EPYC).", "BoltzTraP2, band interpolation and search for valleys (5 atoms, 10 bands, 441 irreducible k-points): 7 s on 4 vCPUs (AMD EPYC).", "Together these used 13 vCPU-minutes."]}}